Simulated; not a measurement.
{"material": "I4mm BaSrTi₂O₆(100) [perovskite (110)] on R3c BiFeO₃(11-20)", "family": "junctions of semiconductors and insulators", "design": {"substrate": "BiFeO3", "film": "BaSrTi2O6", "fit": 1}, "method": "One abrupt interface between two stoichiometric slabs in vacuum, at 0 K, with the film strained to the substrate. Indices are on the axes of each space group's standard setting. Each crystal was relaxed beforehand in r²SCAN+rVV10 in VASP. The learned potential PET-MAD ranked its faces and endings, and with D3 chose the arrangement, and but for magnetic metals and some other magnets set the film's thinning and inner displacements and each slab's far face, which DFT holds as they are. r²SCAN+rVV10 in our DFT code (PAW, 480 eV, dipole correction) relaxed up to 6 Å on each side of the interface, and the same atoms of each slab alone, for up to three pairs of endings. The values are those of the pair with the highest work of separation less the cost of its two cuts, which is the potential's less what the bare slabs gain in DFT. Band edges are those of the unstrained bulk crystals in HSE06, plus any spin–orbit shift from r²SCAN in VASP, lined up by the atoms' potentials in each slab's middle, and followed to the interface along any field there.", "check_against_measurements": {"summary": "The valence offsets were compared with published measurements on 103 pairs, whatever face was measured, and the conduction offsets on 40, many of them derived from measured gaps. They were 0.91 and 0.93 eV off (root mean square). Half of the valence offsets were within 0.38 eV, but 19 missed by over 1 eV, and the worst by 3.9 eV. Sorted afterwards, those with a face that is said to be made neutral by a partly filled plane, or with a warning of a field, did no better than predicting no change, and those with a gap of over 6 eV were about 1.2 eV off. The work and the dipole are unchecked. About a fifth of the library was added after this comparison: most of its magnets, ordered alloys and semimetals, every crystal of over 24 atoms, and those with Pr, Nd or a noble gas.", "properties": {"valence offset": {"bar": "missed, with a mean error in a change of 0.92 eV, against a bar of 0.35 and 1.76 for predicting no change", "least_change_taken_as_resolved": "0.95 eV"}, "conduction offset": {"bar": "missed, with a mean error in a change of 0.70 eV, against a bar of 0.35 and 1.42 for predicting no change", "least_change_taken_as_resolved": "0.95 eV"}}}, "known_limit": "Our DFT code often warns that a k-mesh, which is shifted off Γ, lacks the crystal's symmetry. For 107 bulk crystals with that warning, the HSE06 gaps were within 0.1 eV of VASP's. Its effect on the slabs is untested.", "warnings": ["HSE06 can miss a magnet's gap by over 1 eV. It makes those of iron(III)'s and chromium(III)'s oxides too wide, and those of manganese(II)'s compounds too narrow.", "BaSrTi₂O₆ is a small ordered cell, which stands for a crystal whose mixed atoms are usually disordered. Its gap and band edges may differ from a random one's by a few tenths of an eV.", "Nothing tests how far the two crystals would react in time, or whether this interface could be grown. Other faces, endings or oxygen contents can give very different values."], "caution": "Some of these results are doubtful; see the notes after them.", "substrate": {"formula": "BiFeO3", "space_group": "R3c", "lattice_lengths_A": [5.558, 5.558, 13.717], "face": "(11-20)", "cells_in_the_ending": 1, "outer_planes_before_relaxing": "O₂, O at 0.9 Å, Bi₂Fe₂ at 1.3 Å, O at 1.7 Å (the cut goes through a plane of O₃, and leaves it partly filled, with O₂)", "on_the_relaxed_bare_face": "each element's outermost atom lies at a depth of 0.0 Å for O, 0.9 Å for Bi and 1.1 Å for Fe", "space_group_note": "The group is that without the spins. The cell was relaxed in a magnetic order of lower symmetry.", "hse06_gap_eV": 3.38, "r2scan_rvv10_gap_without_spin_orbit_coupling_eV": 1.89, "spin_orbit_coupling_included": false, "bare_ionisation_energy_eV": 7.19, "bare_electron_affinity_eV": 3.81}, "film": {"formula": "BaSrTi2O6", "space_group": "I4mm", "lattice_lengths_A": [5.577, 5.577, 7.928], "face": "(100)", "cells_in_the_ending": 1, "outer_planes_before_relaxing": "O₂, BaSrTi₂O₂ at 1.4 Å, O₄ at 2.8 Å (the cut goes through a plane of O₄, and leaves it partly filled, with O₂)", "on_the_relaxed_bare_face": "each element's outermost atom lies at a depth of 0.0 Å for O, 0.9 Å for Ba, 1.1 Å for Ti and 1.2 Å for Sr", "note": "The lattice lengths are the unstrained crystal's, and the bare levels the strained film's.", "hse06_gap_eV": 3.31, "r2scan_rvv10_gap_without_spin_orbit_coupling_eV": 2.23, "spin_orbit_coupling_included": true, "bare_ionisation_energy_eV": 7.02, "bare_electron_affinity_eV": 3.72}, "fit": "1 cell of BaSrTi₂O₆(100) on 1 of BiFeO₃(11-20), with [010] along [1-10-1], in 44.0 Å² and 140 atoms; the film is strained by +0.3% and −0.7% in the plane and +0.3% along its normal", "values": {"valence_offset_eV": -0.34, "conduction_offset_eV": -0.41, "work_of_separation_J_per_m2": 2.63, "shortest_distance_across_A": 1.91, "interface_dipole_eV": -0.5, "alignment": "staggered (type II), with the lower conduction edge in BaSrTi₂O₆ and the higher valence edge in BiFeO₃"}, "standard_errors": {"valence_offset_eV": 0.07, "conduction_offset_eV": 0.07, "interface_dipole_eV": 0.09}, "definitions": {"valence_offset_eV": "The film's valence edge less the substrate's.", "conduction_offset_eV": "The film's conduction edge less the substrate's.", "work_of_separation_J_per_m2": "The energy to part the interface into two relaxed slabs, with the film still strained.", "shortest_distance_across_A": "The shortest distance between an atom of the substrate and one of the film.", "interface_dipole_eV": "How far joining raises the film's levels against the substrate's, from where a common vacuum level puts them.", "standard_errors": "Rough allowances for tied endings, a field in a slab, charge in r²SCAN's bands or a semimetal's gap on the k-mesh. They aren't statistical, and leave out the method's own error."}, "search": ["the learned potential PET-MAD, with D3's dispersion, relaxed 48 placings of 3 pairs of endings, and has a work of separation of 2.67 J/m² for this one", "BiFeO₃ ends, before relaxing and in one cell of its face, in O₂, O at 0.9 Å, Bi₂Fe₂ at 1.3 Å, O at 1.7 Å (the cut goes through a plane of O₃, and leaves it partly filled, with O₂)", "BaSrTi₂O₆ ends, before relaxing and in one cell of its face, in O₂, BaSrTi₂O₂ at 1.4 Å, O₄ at 2.8 Å (the cut goes through a plane of O₄, and leaves it partly filled, with O₂)", "BaSrTi₂O₆'s indices are on its ordered cell's axes, and its (100) is the (110) face of its parent perovskite", "the potential has no spin, and was given Ga in place of Fe"], "other_endings": ["in the same DFT with BiFeO₃ ending in O, O at 0.4 Å, O at 1.3 Å, Bi₂Fe₂ at 1.7 Å (the cut goes through a plane of O₂, and leaves it partly filled, with O), which ranks 0.01 J/m² behind: valence offset −0.48 eV, conduction offset −0.56 eV, dipole −0.65 eV and work of separation 2.63 J/m², with a bare ionisation energy of 7.20 eV for BiFeO₃ and O–Fe nearest across (its joined cell's furthest atom, of O, moved 3.02 Å; less sure, for a rearranged joined cell and a rearranged bare slab)", "in the same DFT with BiFeO₃ ending in O, O at 0.4 Å, O at 1.1 Å, Bi₂Fe₂ at 1.5 Å (the cut goes through a plane of O₃, and leaves it partly filled, with O), which ranks 0.07 J/m² behind: valence offset −0.38 eV, conduction offset −0.46 eV, dipole −0.68 eV and work of separation 2.62 J/m², with a bare ionisation energy of 7.32 eV for BiFeO₃ and O–Fe nearest across (its joined cell's furthest atom, of O, moved 2.53 Å; less sure, for a rearranged joined cell and the start of a reaction or of mixing)", "another pair of endings ties with the first, in this ranking or in the potential's alone, so its values could have come first"], "bonding": "shortest distance across 1.91 Å (O–Fe, the film's atom first); contacts within 1.17 times their covalent radii and 0.7 Å of both atoms' shortest: O–Fe 4.5 per nm² at 1.91–2.10 Å, Ti–O 4.5 per nm² at 1.95–2.00 Å, O–Bi 2.3 per nm² at 2.27 Å, Ba–O 2.3 per nm² at 2.65 Å", "magnetism": ["bulk BiFeO₃ is antiferromagnetic, with 4.0 µB on Fe, which came lowest from 6 collinear starts in VASP's r²SCAN before it was relaxed, by 89 meV for each magnetic atom; longer and non-collinear orders weren't tried, and the real crystal's may differ", "in our DFT code's spheres, which differ from VASP's, its magnetic atoms nearest the interface have 3.7 µB on Fe, against 3.6 µB on Fe at the bare face; inside the slab they have 3.7 µB on Fe", "BiFeO₃'s cells are counted as magnetic ones, and its slab's moments needn't cancel", "BiFeO₃'s edges leave out spin–orbit coupling", "with spins started as in the bulk, the joined cell has 0.0 µB, and its parts 0.0"], "moments_of_the_structures_atoms_bohr_magnetons": [-0.19, 0.23, -0.17, -0.0, -0.0, 3.45, -3.48, 0.03, 0.17, 0.08, 0.02, -0.05, -0.08, -0.0, 0.0, 3.66, -3.72, 0.06, 0.07, 0.04, -0.07, -0.06, -0.06, -0.0, -0.0, 3.74, -3.74, 0.06, 0.06, 0.06, -0.06, -0.06, -0.07, -0.0, 0.0, 3.74, -3.74, 0.06, 0.06, 0.07, -0.06, -0.06, -0.06, -0.0, 0.0, 3.74, -3.73, 0.07, 0.06, 0.06, -0.07, -0.06, -0.07, -0.0, 0.0, 3.73, -3.74, 0.07, 0.07, 0.07, -0.07, -0.08, -0.04, -0.0, 0.0, 3.74, -3.74, 0.06, -0.06, 0.14, 0.0, 0.0, -0.0, -0.0, -0.0, -0.0, -0.0, 0.0, 0.0, 0.0, -0.0, 0.0, -0.0, -0.0, -0.0, -0.0, 0.0, -0.0, -0.0, -0.0, 0.0, 0.0, -0.0, -0.0, 0.0, -0.0, 0.0, 0.0, 0.0, 0.0, -0.0, -0.0, -0.0, -0.0, -0.0, 0.0, 0.0, 0.0, -0.0, -0.0, 0.0, 0.0, -0.0, -0.0, 0.0, -0.0, 0.0, 0.0, 0.0, 0.0, -0.0, -0.0, 0.0, -0.0, -0.0, 0.0, 0.0, -0.0, -0.0, -0.01, 0.0, 0.0, -0.0, -0.0, 0.02, -0.02, 0.0, 0.0, 0.06, -0.15], "structure": {"cell_A": [[5.586, 0.0, 0.0], [0.056, 7.88, 0.0], [0.0, 0.0, 51.84]], "symbols": "O O O Bi Bi Fe Fe O O O O O O Bi Bi Fe Fe O O O O O O Bi Bi Fe Fe O O O O O O Bi Bi Fe Fe O O O O O O Bi Bi Fe Fe O O O O O O Bi Bi Fe Fe O O O O O O Bi Bi Fe Fe O O O O O Ba Sr Ti Ti O O O O O O Ba Sr Ti Ti O O O O O O Ba Sr Ti Ti O O O O O O Ba Sr Ti Ti O O O O O O Ba Sr Ti Ti O O O O O O Ba Sr Ti Ti O O O O O O Ba Sr Ti Ti O O O O", "substrate_atoms": 70, "positions_from_the_learned_potential_A": [[3.67, 6.38, 6.9], [1.52, 2.33, 6.74], [0.54, 4.79, 7.21], [2.46, 4.11, 7.59], [2.62, 0.01, 8.03], [0.3, 2.05, 8.03], [5.26, 6.23, 7.8], [0.27, 0.14, 8.02], [2.01, 6.15, 9.16], [4.52, 2.69, 9.06], [1.66, 2.66, 9.39], [4.8, 6.05, 9.63], [3.37, 0.37, 10.27], [0.06, 7.84, 10.68], [0.07, 3.96, 10.64], [3.12, 6.07, 10.67], [3.11, 2.25, 10.62], [3.37, 4.19, 11.03], [4.91, 2.11, 11.76], [1.76, 6.56, 11.97], [4.55, 6.59, 12.15], [2.11, 2.11, 12.29], [0.61, 4.24, 13.04], [2.86, 3.97, 13.42], [2.83, 0.03, 13.42], [0.33, 2.19, 13.42], [0.36, 6.13, 13.42], [0.58, 0.3, 13.8], [2.14, 6.05, 14.54], [4.52, 2.65, 14.69], [1.73, 2.65, 14.93], [4.93, 6.05, 15.07], [3.37, 0.3, 15.81], [0.04, 0.03, 16.2], [0.07, 3.97, 16.2], [3.15, 6.13, 16.2], [3.13, 2.19, 16.2], [3.4, 4.24, 16.58], [4.9, 2.11, 17.32], [1.76, 6.59, 17.47], [4.55, 6.59, 17.71], [2.11, 2.11, 17.85], [0.61, 4.24, 18.59], [2.86, 3.97, 18.98], [2.83, 0.03, 18.98], [0.33, 2.19, 18.98], [0.36, 6.13, 18.98], [0.58, 0.3, 19.36], [2.14, 6.05, 20.1], [4.54, 2.62, 20.25], [1.73, 2.62, 20.45], [4.91, 6.05, 20.58], [3.38, 0.3, 21.43], [0.03, 0.02, 21.77], [0.07, 3.96, 21.73], [3.19, 6.09, 21.71], [3.15, 2.2, 21.69], [3.41, 4.2, 22.07], [4.89, 2.15, 22.84], [1.81, 6.46, 23.01], [4.56, 6.49, 23.15], [2.12, 2.11, 23.32], [0.57, 4.2, 24.22], [2.84, 3.87, 24.49], [2.81, 7.88, 24.39], [0.27, 2.18, 24.49], [0.3, 6.12, 24.48], [0.55, 0.28, 24.57], [1.89, 6.14, 25.73], [4.42, 2.39, 25.75], [1.56, 6.03, 45.1], [4.68, 2.34, 45.1], [0.31, 0.25, 44.17], [0.31, 4.19, 43.92], [3.38, 2.23, 43.93], [2.87, 6.14, 43.94], [3.09, 0.26, 44.07], [3.16, 4.21, 43.93], [4.4, 2.15, 42.44], [1.55, 2.26, 42.73], [1.85, 6.23, 42.45], [4.7, 6.2, 42.71], [3.12, 4.17, 41.17], [3.11, 0.21, 41.18], [0.29, 6.12, 41.21], [0.38, 2.15, 41.21], [0.33, 4.23, 41.21], [0.34, 0.28, 41.19], [1.76, 6.18, 39.8], [4.54, 6.19, 39.8], [4.52, 2.24, 39.79], [1.72, 2.25, 39.79], [0.32, 0.23, 38.4], [0.34, 4.15, 38.4], [3.12, 2.16, 38.4], [3.15, 6.1, 38.4], [3.11, 0.29, 38.4], [3.14, 4.23, 38.4], [4.52, 2.24, 37.0], [1.72, 2.25, 37.0], [1.76, 6.18, 37.0], [4.54, 6.19, 37.0], [3.14, 4.17, 35.6], [3.11, 0.21, 35.6], [0.36, 6.1, 35.6], [0.33, 2.16, 35.6], [0.34, 4.23, 35.6], [0.32, 0.29, 35.6], [1.76, 6.18, 34.21], [4.54, 6.19, 34.21], [4.52, 2.24, 34.2], [1.72, 2.25, 34.2], [0.32, 0.23, 32.81], [0.34, 4.15, 32.81], [3.12, 2.16, 32.81], [3.15, 6.1, 32.81], [3.11, 0.29, 32.8], [3.14, 4.23, 32.81], [4.51, 2.25, 31.4], [1.71, 2.26, 31.43], [1.76, 6.18, 31.4], [4.55, 6.18, 31.43], [3.14, 4.18, 30.03], [3.11, 0.19, 30.02], [0.37, 6.11, 30.0], [0.34, 2.16, 30.03], [0.34, 4.22, 29.99], [0.31, 0.3, 30.04], [1.71, 6.2, 28.6], [4.5, 6.24, 28.68], [4.54, 2.23, 28.58], [1.75, 2.21, 28.65], [0.32, 0.23, 27.23], [0.34, 4.15, 27.26], [3.14, 2.15, 27.25], [3.22, 6.05, 27.19], [3.1, 0.3, 27.17], [3.12, 4.23, 27.31], [1.69, 2.46, 25.9], [4.65, 6.05, 25.96]], "relaxed_positions_A": [[3.67, 6.38, 6.9], [1.52, 2.33, 6.74], [0.54, 4.79, 7.21], [2.46, 4.11, 7.59], [2.62, 0.01, 8.03], [0.3, 2.05, 8.03], [5.26, 6.23, 7.8], [0.27, 0.14, 8.02], [2.01, 6.15, 9.16], [4.52, 2.69, 9.06], [1.66, 2.66, 9.39], [4.8, 6.05, 9.63], [3.37, 0.37, 10.27], [0.06, 7.84, 10.68], [0.07, 3.96, 10.64], [3.12, 6.07, 10.67], [3.11, 2.25, 10.62], [3.37, 4.19, 11.03], [4.91, 2.11, 11.76], [1.76, 6.56, 11.97], [4.55, 6.59, 12.15], [2.11, 2.11, 12.29], [0.61, 4.24, 13.04], [2.86, 3.97, 13.42], [2.83, 0.03, 13.42], [0.33, 2.19, 13.42], [0.36, 6.13, 13.42], [0.58, 0.3, 13.8], [2.14, 6.05, 14.54], [4.52, 2.65, 14.69], [1.73, 2.65, 14.93], [4.93, 6.05, 15.07], [3.37, 0.3, 15.81], [0.04, 0.03, 16.2], [0.07, 3.97, 16.2], [3.15, 6.13, 16.2], [3.13, 2.19, 16.2], [3.4, 4.24, 16.58], [4.9, 2.11, 17.32], [1.76, 6.59, 17.47], [4.55, 6.59, 17.71], [2.11, 2.11, 17.85], [0.61, 4.24, 18.59], [2.86, 3.97, 18.98], [2.83, 0.03, 18.98], [0.33, 2.19, 18.98], [0.36, 6.13, 18.98], [0.58, 0.3, 19.36], [2.14, 6.05, 20.1], [4.53, 2.67, 20.25], [1.73, 2.65, 20.48], [4.93, 6.02, 20.62], [3.39, 0.3, 21.38], [0.03, 0.01, 21.78], [0.06, 3.96, 21.75], [3.17, 6.09, 21.74], [3.14, 2.19, 21.73], [3.42, 4.21, 22.15], [4.92, 2.1, 22.84], [1.8, 6.49, 23.06], [4.55, 6.55, 23.2], [2.14, 2.09, 23.4], [0.57, 4.2, 24.24], [2.82, 3.87, 24.56], [2.8, 7.86, 24.48], [0.25, 2.18, 24.53], [0.26, 6.12, 24.55], [0.56, 0.29, 24.67], [1.93, 6.13, 25.81], [4.41, 2.41, 25.83], [1.56, 6.04, 45.19], [4.68, 2.35, 45.19], [0.31, 0.26, 44.26], [0.31, 4.2, 44.0], [3.38, 2.24, 44.02], [2.87, 6.15, 44.03], [3.09, 0.27, 44.16], [3.16, 4.22, 44.02], [4.41, 2.16, 42.53], [1.55, 2.26, 42.82], [1.85, 6.24, 42.54], [4.7, 6.2, 42.8], [3.12, 4.18, 41.25], [3.11, 0.22, 41.26], [0.29, 6.13, 41.29], [0.38, 2.15, 41.29], [0.33, 4.24, 41.3], [0.34, 0.29, 41.28], [1.76, 6.19, 39.89], [4.54, 6.2, 39.89], [4.52, 2.25, 39.88], [1.72, 2.26, 39.88], [0.32, 0.23, 38.49], [0.34, 4.16, 38.49], [3.12, 2.16, 38.49], [3.15, 6.1, 38.49], [3.11, 0.3, 38.49], [3.14, 4.24, 38.49], [4.53, 2.25, 37.09], [1.72, 2.26, 37.09], [1.76, 6.19, 37.08], [4.54, 6.2, 37.08], [3.14, 4.17, 35.69], [3.11, 0.22, 35.69], [0.36, 6.1, 35.69], [0.33, 2.16, 35.69], [0.34, 4.24, 35.69], [0.32, 0.3, 35.69], [1.76, 6.19, 34.3], [4.54, 6.2, 34.29], [4.52, 2.25, 34.29], [1.72, 2.26, 34.29], [0.32, 0.23, 32.89], [0.34, 4.16, 32.89], [3.12, 2.16, 32.89], [3.15, 6.1, 32.89], [3.11, 0.3, 32.89], [3.14, 4.24, 32.89], [4.51, 2.25, 31.49], [1.71, 2.27, 31.52], [1.77, 6.19, 31.49], [4.56, 6.18, 31.52], [3.14, 4.19, 30.12], [3.1, 0.2, 30.11], [0.36, 6.13, 30.09], [0.34, 2.17, 30.11], [0.34, 4.23, 30.08], [0.32, 0.3, 30.13], [1.72, 6.21, 28.68], [4.51, 6.26, 28.77], [4.55, 2.23, 28.67], [1.75, 2.21, 28.74], [0.3, 0.24, 27.31], [0.31, 4.17, 27.35], [3.12, 2.17, 27.33], [3.19, 6.07, 27.29], [3.09, 0.31, 27.23], [3.15, 4.24, 27.41], [1.7, 2.51, 26.01], [4.66, 6.06, 26.05]], "largest_force_eV_per_A": 0.129}, "notes_on_the_results": {"warnings": ["BiFeO₃'s bare levels, and so the dipole, are those of its partly filled plane, and may be far from a real surface's. So may the line-up, where the crystals hardly bond.", "BaSrTi₂O₆'s bare levels, and so the dipole, are those of its partly filled plane, and may be far from a real surface's. So may the line-up, where the crystals hardly bond."]}, "run_times": ["structure search with the learned potential PET-MAD and D3 (140 atoms): 534 s on 16 vCPUs (AMD EPYC).", "r²SCAN+rVV10 potentials and edges of a bulk crystal in our DFT code, 2 runs (10 atoms): 10 to 40 s each on 16 vCPUs (AMD EPYC).", "HSE06 band edges of a bulk crystal in our DFT code, 2 runs (10 atoms): 11 to 28 s each on 16 vCPUs (AMD EPYC).", "r²SCAN+rVV10 relaxation of a slab in our DFT code, 7 runs (70 to 140 atoms): 54 to 2,477 s each on 16 vCPUs (AMD EPYC).", "r²SCAN+rVV10 single point of a slab in our DFT code, 3 runs (140 atoms): 147 to 547 s each on 60 vCPUs (AMD EPYC, Intel Xeon).", "r²SCAN+rVV10 single point of a slab in our DFT code, 4 runs (70 atoms): 71 to 120 s each on 16 vCPUs (AMD EPYC, Intel Xeon)."]}